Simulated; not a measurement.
{"material": "Pm-3m ScPd₃(110) on F-43m CdS(110)", "family": "metals on semiconductors and insulators", "design": {"substrate": "CdS F-43m", "film": "ScPd3", "fit": 1}, "method": "One abrupt interface between two stoichiometric slabs in vacuum, at 0 K, with the film strained to the substrate. Indices are on the axes of each space group's standard setting. Each crystal was relaxed beforehand in r²SCAN+rVV10 in VASP. The learned potential PET-MAD ranked its faces and endings, and with D3 chose the arrangement, and but for magnetic metals and some other magnets set the film's thinning and inner displacements and each slab's far face, which DFT holds as they are. r²SCAN+rVV10 in our DFT code (PAW, 480 eV, dipole correction) relaxed up to 6 Å on each side of the interface, and the same atoms of each slab alone, for up to three pairs of endings. The values are those of the pair with the highest work of separation less the cost of its two cuts, which is the potential's less what the bare slabs gain in DFT. Band edges are those of the unstrained bulk crystals in HSE06, plus any spin–orbit shift from r²SCAN in VASP, lined up by the atoms' potentials in each slab's middle, and followed to the interface along any field there.", "check_against_measurements": {"summary": "The barriers were compared with published measurements on 249 pairs, whatever face was measured and with a pair's two barriers related by its measured gap, and were 0.45 eV off for electrons and 0.53 for holes (root mean square), with the largest misses on wide gaps. Their differences between two substrates under one metal beat predicting none, though for electrons only narrowly without the gaps of over 5 eV, but those between two metals on one substrate didn't: they were 0.44 eV off against 0.38, though 70% of those measured at 0.2 eV or more had the right sign. The works were compared with those of 62 pairs, mostly from liquid drops on ceramics or glass and then raised by 28% (the median by which the solid metals' calculated surface energies exceed their liquids' measured surface tensions), and were 0.76 J/m² too high on average, most of all on nitrides, SiC and diamond, and their differences were worse than predicting none (1.04 against 0.54 J/m²). The dipole is unchecked. Where two metals' barriers were calculated to differ by 0.65 eV or more, the measured difference was typically a third of that, so a ranking of metals is the calculation's, and may not hold in real contacts. The 25 electron barriers that were calculated at 0.6 eV or less, with 1.5 eV or more for holes, were 0.5 eV too low on average. About a fifth of the library was added after this comparison: most of its magnets, ordered alloys and semimetals, every crystal of over 24 atoms, and those with Pr, Nd or a noble gas. Eleven electron barriers with those metals, seven of them Cr's, were then 0.77 eV off, or 0.43 without Cr on BN, which was 2.2 eV too low. Three more were stopped unfinished.", "properties": {"electron barrier": {"bar": "missed, with an error in a change of substrate of 0.63 eV, against a bar of 0.40 and 1.31 for predicting no change", "least_change_taken_as_resolved": "0.65 eV"}, "hole barrier": {"bar": "missed, with an error in a change of substrate of 0.80 eV, against a bar of 0.40 and 1.71 for predicting no change", "least_change_taken_as_resolved": "0.8 eV"}}, "failed": {"a barrier's change between two metals on one substrate": "an error of 0.44 eV, against a bar of 0.40 and 0.38 for predicting no change", "work of separation": "an error in a change of 1.04 J/m², against a bar of 0.45 and 0.54 for predicting no change"}}, "known_limit": "Against measurements of liquid metals on crystals with a gap, this method's works of separation did worse than predicting no change. They are those of ideal, clean faces, and can be many times the measured ones, above all on diamond, SiC and nitrides. Our DFT code often warns that a k-mesh, which is shifted off Γ, lacks the crystal's symmetry. For 107 bulk crystals with that warning, the HSE06 gaps were within 0.1 eV of VASP's. Its effect on the slabs is untested.", "warnings": ["Nothing tests how far the two crystals would react in time, or whether this interface could be grown. Other faces, endings or oxygen contents can give very different values."], "substrate": {"formula": "CdS", "space_group": "F-43m", "lattice_lengths_A": [5.862, 5.862, 5.862], "face": "(110)", "cells_in_the_ending": 1, "outer_planes_before_relaxing": "CdS, CdS at 2.1 Å", "on_the_relaxed_bare_face": "each element's outermost atom lies at a depth of 0.0 Å for S and 0.7 Å for Cd", "hse06_gap_eV": 2.11, "r2scan_rvv10_gap_without_spin_orbit_coupling_eV": 1.5, "spin_orbit_coupling_included": true, "bare_ionisation_energy_eV": 6.69, "bare_electron_affinity_eV": 4.58}, "film": {"formula": "ScPd3", "space_group": "Pm-3m", "lattice_lengths_A": [3.966, 3.966, 3.966], "face": "(110)", "cells_in_the_ending": 1, "outer_planes_before_relaxing": "Pd, ScPd at 1.4 Å, Pd₂ at 2.8 Å (the cut goes through a plane of Pd₂, and leaves it partly filled, with Pd)", "on_the_relaxed_bare_face": "each element's outermost atom lies at a depth of 0.0 Å for Pd and 1.3 Å for Sc", "note": "The lattice lengths are the unstrained crystal's, and the bare levels the strained film's.", "bare_work_function_eV": 4.18}, "fit": "1 cell of ScPd₃(110) on 1 of CdS(110), with [001] along [1-10], in 24.3 Å² and 42 atoms; the film is strained by +4.5% and +4.5% in the plane and −2.7% along its normal", "values": {"electron_barrier_eV": 0.56, "hole_barrier_eV": 1.55, "work_of_separation_J_per_m2": 2.33, "shortest_distance_across_A": 2.46, "interface_dipole_eV": -0.96}, "standard_errors": {}, "definitions": {"electron_barrier_eV": "The substrate's conduction edge less the Fermi level.", "hole_barrier_eV": "The Fermi level less the substrate's valence edge.", "work_of_separation_J_per_m2": "The energy to part the interface into two relaxed slabs, with the film still strained.", "shortest_distance_across_A": "The shortest distance between an atom of the substrate and one of the film.", "interface_dipole_eV": "How far joining raises the film's levels against the substrate's, from where a common vacuum level puts them."}, "search": ["the learned potential PET-MAD, with D3's dispersion, relaxed 32 placings of 3 pairs of endings, and has a work of separation of 2.37 J/m² for this one", "CdS ends, before relaxing and in one cell of its face, in CdS, CdS at 2.1 Å", "ScPd₃ ends, before relaxing and in one cell of its face, in Pd, ScPd at 1.4 Å, Pd₂ at 2.8 Å (the cut goes through a plane of Pd₂, and leaves it partly filled, with Pd)"], "other_endings": ["in the same DFT with ScPd₃ ending in Pd₂, ScPd at 1.4 Å, Pd₂ at 2.8 Å, which ranks 0.23 J/m² behind: electron barrier 0.22 eV, hole barrier 1.89 eV, dipole −0.30 eV and work of separation 1.91 J/m², with a bare work function of 4.50 eV for ScPd₃ and Pd–S nearest across (its joined cell's furthest atom, of S, moved 1.15 Å; less sure, for charge in r²SCAN's own bands)", "in the same DFT with ScPd₃ ending in ScPd, Pd₂ at 1.4 Å, ScPd at 2.8 Å, which ranks 0.27 J/m² behind: electron barrier 0.54 eV, hole barrier 1.57 eV, dipole −1.32 eV and work of separation 1.88 J/m², with a bare work function of 3.80 eV for ScPd₃ and Sc–S nearest across (its joined cell's furthest atom, of Cd, moved 0.46 Å)"], "bonding": "shortest distance across 2.46 Å (Sc–S, the film's atom first); contacts within 1.17 times their covalent radii and 0.7 Å of both atoms' shortest: Sc–S 4.1 per nm² at 2.46 Å, Pd–S 8.2 per nm² at 2.56 Å, Pd–Cd 20.6 per nm² at 2.81–3.06 Å", "structure": {"cell_A": [[4.145, 0.0, 0.0], [0.0, 5.862, 0.0], [0.0, 0.0, 48.0]], "symbols": "Cd S Cd S Cd S Cd S Cd S Cd S Cd S Cd S Cd S Cd S Cd S Pd Sc Pd Pd Pd Sc Pd Pd Pd Sc Pd Pd Pd Sc Pd Pd Pd Sc Pd Pd", "substrate_atoms": 22, "positions_from_the_learned_potential_A": [[0.01, 0.44, 7.21], [2.08, 1.59, 6.56], [2.08, 2.96, 8.66], [0.01, 4.42, 8.83], [0.0, 0.05, 10.89], [2.08, 1.51, 10.8], [2.07, 2.93, 12.9], [0.0, 4.4, 12.9], [0.0, 0.0, 14.98], [2.07, 1.47, 14.98], [2.07, 2.93, 17.05], [0.0, 4.4, 17.05], [0.0, 0.0, 19.12], [2.07, 1.47, 19.12], [2.07, 2.93, 21.19], [0.0, 4.4, 21.19], [4.14, 5.84, 23.29], [2.07, 1.42, 23.21], [2.07, 2.95, 25.2], [0.0, 4.37, 25.37], [4.13, 5.06, 27.83], [2.07, 1.2, 27.1], [4.14, 2.34, 41.44], [2.07, 1.0, 40.17], [2.07, 3.87, 40.11], [4.14, 5.35, 38.98], [4.14, 2.39, 38.84], [2.07, 3.86, 37.52], [2.07, 0.89, 37.52], [4.14, 2.38, 36.17], [4.14, 5.31, 36.17], [2.06, 0.92, 34.81], [2.06, 3.85, 34.81], [4.14, 5.29, 33.43], [4.14, 2.38, 33.48], [2.06, 3.87, 32.09], [2.06, 0.92, 32.15], [4.13, 2.43, 30.78], [4.13, 5.33, 30.65], [2.06, 0.98, 29.54], [2.06, 3.82, 29.37], [4.14, 2.25, 28.05]], "relaxed_positions_A": [[0.01, 0.44, 7.21], [2.08, 1.59, 6.56], [2.08, 2.96, 8.66], [0.01, 4.42, 8.83], [0.0, 0.05, 10.89], [2.08, 1.51, 10.8], [2.07, 2.93, 12.9], [0.0, 4.4, 12.9], [0.0, 0.0, 14.98], [2.07, 1.47, 14.98], [2.07, 2.93, 17.05], [0.0, 4.4, 17.05], [0.0, 0.0, 19.12], [2.07, 1.47, 19.12], [2.07, 2.93, 21.19], [0.0, 4.4, 21.19], [4.14, 5.82, 23.31], [2.07, 1.4, 23.21], [2.07, 2.9, 25.23], [-0.0, 4.32, 25.37], [4.14, 5.11, 27.84], [2.06, 1.1, 27.09], [4.14, 2.4, 41.42], [2.07, 1.06, 40.16], [2.07, 3.92, 40.1], [4.14, 5.41, 38.97], [4.14, 2.45, 38.82], [2.07, 3.91, 37.5], [2.07, 0.95, 37.51], [4.14, 2.44, 36.16], [4.14, 5.37, 36.16], [2.06, 0.98, 34.8], [2.06, 3.91, 34.8], [4.14, 5.32, 33.41], [4.14, 2.42, 33.43], [2.06, 3.91, 32.12], [2.06, 0.95, 32.13], [4.14, 2.49, 30.74], [4.14, 5.39, 30.64], [2.06, 1.05, 29.56], [2.06, 3.86, 29.36], [4.14, 2.3, 28.01]], "largest_force_eV_per_A": 0.023}, "run_times": ["structure search with the learned potential PET-MAD and D3 (42 atoms): 163 s on 16 vCPUs (AMD EPYC).", "r²SCAN+rVV10 potentials and edges of a bulk crystal in our DFT code (2 atoms): 13 s on 16 vCPUs (Intel Xeon).", "HSE06 band edges of a bulk crystal in our DFT code (2 atoms): 7 s on 16 vCPUs (Intel Xeon).", "r²SCAN+rVV10 relaxation of a slab in our DFT code, 7 runs (20 to 42 atoms): 25 to 175 s each on 16 vCPUs (AMD EPYC, Intel Xeon).", "r²SCAN+rVV10 single point of a slab in our DFT code, 7 runs (20 to 42 atoms): 24 to 91 s each on 16 vCPUs (AMD EPYC, Intel Xeon)."]}